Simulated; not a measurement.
{"material": "amorphous Si₃₈Al₃₃La₂₉ oxynitride with 8% N", "family": "silicate, aluminate and oxynitride glasses", "design": {"Al": 33, "Mg": 0, "Sr": 0, "La": 29, "Y": 0, "Sc": 0, "Ta": 0, "Ti": 0, "nitrogen": 8}, "nominal_atomic_percent": {"Si": 14.48, "Al": 12.57, "La": 11.05, "O": 56.95, "N": 4.95}, "method": "One small cell of this glass, which a learned potential quenched from the melt. r²SCAN in the DFT code relaxed the atoms without spin, in a cell whose volume the potential had set, and HSE06 was run on the result. A gap lies between a cell's highest filled and lowest empty levels at Γ, so tail and defect states count. The formation energy is from the elements' crystals and O₂ and N₂ molecules, with no correction. The quench is many orders of magnitude faster than any real melt's, and the glass has no hydrogen or pores, so a deposited film may be denser or lighter. This composition may crystallise, unmix or lose nitrogen when it is really melted.", "check_against_measurements": "None of these values has been checked against measurements.", "atoms_in_the_cell": {"Al": 10, "La": 10, "N": 4, "O": 46, "Si": 11}, "shows_crystalline_order": false, "formation_energy_ev_per_atom": -3.091, "r2scan_gap_ev": 3.255, "hse06_gap_ev": 4.21, "relaxation": {"converged": true, "steps": 10, "energy_change_ev": -0.171, "largest_force_left_ev_per_angstrom": 0.025}, "structure_from_the_learned_potential": {"cubic_cell_side_angstrom": 10.416, "positions_angstrom": {"Al": [[1.131, 7.309, 5.053], [9.262, 6.194, 9.465], [5.242, 1.321, 9.774], [2.848, 4.932, 4.31], [2.84, 3.6, 9.468], [9.062, 9.238, 8.404], [7.44, 1.244, 4.618], [5.014, 5.853, 5.594], [6.781, 0.064, 7.371], [8.526, 9.855, 2.14]], "La": [[3.874, 9.177, 4.652], [4.519, 2.47, 6.875], [7.749, 3.556, 1.588], [9.841, 4.481, 4.913], [1.692, 8.626, 9.138], [5.228, 6.719, 9.601], [0.702, 1.533, 1.428], [0.287, 10.17, 5.53], [0.77, 5.439, 1.687], [7.742, 7.843, 4.649]], "N": [[4.741, 4.255, 4.719], [8.106, 1.166, 8.132], [7.718, 8.247, 2.21], [2.151, 9.968, 1.049]], "O": [[9.813, 7.705, 8.905], [4.64, 0.569, 0.744], [8.547, 9.962, 9.951], [6.657, 2.464, 3.602], [7.762, 5.632, 8.737], [1.169, 5.792, 4.04], [8.972, 6.104, 0.785], [7.125, 3.497, 7.212], [10.282, 9.684, 2.135], [0.098, 4.908, 9.517], [9.316, 2.572, 10.033], [2.74, 4.314, 7.786], [1.998, 3.436, 4.76], [5.434, 7.438, 5.049], [9.76, 3.339, 7.512], [8.077, 5.641, 6.033], [2.918, 6.845, 8.298], [4.216, 2.59, 9.134], [7.715, 8.994, 7.228], [8.093, 5.725, 3.157], [6.235, 0.739, 5.796], [6.796, 2.009, 10.25], [1.11, 7.564, 0.923], [3.229, 6.007, 5.759], [5.65, 5.599, 7.235], [1.372, 1.115, 3.694], [3.985, 1.906, 3.735], [2.438, 3.387, 1.02], [9.957, 3.593, 2.515], [3.189, 5.296, 2.582], [3.852, 4.982, 10.36], [2.809, 1.112, 5.876], [4.034, 8.521, 10.276], [0.894, 6.04, 6.567], [8.267, 10.333, 3.903], [0.162, 9.951, 7.798], [9.95, 8.033, 5.084], [1.348, 2.601, 9.273], [6.455, 5.955, 1.035], [1.75, 8.333, 3.441], [4.315, 9.087, 2.513], [8.709, 2.112, 5.569], [8.524, 1.103, 1.36], [5.063, 3.561, 1.997], [5.332, 0.407, 8.263], [2.039, 8.601, 5.928]], "Si": [[10.38, 3.357, 9.037], [7.738, 6.652, 1.799], [8.406, 2.449, 7.153], [3.845, 9.64, 1.078], [2.36, 5.795, 7.205], [1.251, 8.835, 1.963], [7.231, 5.154, 7.297], [3.736, 4.317, 1.428], [2.504, 1.915, 4.49], [5.14, 3.088, 3.593], [8.216, 1.178, 9.972]]}}, "structure_relaxed_by_dft": {"cubic_cell_side_angstrom": 10.416, "positions_angstrom": {"Al": [[1.124, 7.318, 5.115], [9.255, 6.147, 9.463], [5.259, 1.336, 9.782], [2.826, 4.941, 4.316], [2.853, 3.599, 9.458], [9.039, 9.199, 8.423], [7.424, 1.247, 4.599], [5.011, 5.884, 5.594], [6.8, 0.064, 7.373], [8.527, 9.848, 2.119]], "La": [[3.854, 9.183, 4.61], [4.559, 2.436, 6.881], [7.74, 3.58, 1.55], [9.783, 4.503, 4.86], [1.672, 8.618, 9.119], [5.232, 6.757, 9.615], [0.679, 1.49, 1.459], [0.282, 10.16, 5.566], [0.768, 5.435, 1.673], [7.722, 7.873, 4.63]], "N": [[4.735, 4.294, 4.707], [8.129, 1.151, 8.111], [7.751, 8.225, 2.18], [2.162, 9.949, 1.046]], "O": [[9.783, 7.681, 8.953], [4.644, 0.595, 0.746], [8.519, 9.96, 9.958], [6.655, 2.503, 3.611], [7.756, 5.607, 8.719], [1.145, 5.811, 4.054], [8.957, 5.985, 0.78], [7.12, 3.491, 7.183], [10.29, 9.697, 2.168], [0.114, 4.878, 9.492], [9.364, 2.537, 10.006], [2.765, 4.319, 7.778], [1.982, 3.443, 4.737], [5.419, 7.47, 5.062], [9.758, 3.328, 7.493], [8.027, 5.657, 5.998], [2.964, 6.849, 8.298], [4.246, 2.61, 9.142], [7.679, 8.974, 7.271], [8.105, 5.717, 3.159], [6.243, 0.728, 5.796], [6.824, 2.005, 10.23], [1.057, 7.561, 0.961], [3.216, 6.022, 5.752], [5.644, 5.607, 7.237], [1.407, 1.102, 3.711], [4.005, 1.922, 3.787], [2.443, 3.365, 0.994], [9.921, 3.594, 2.558], [3.152, 5.277, 2.583], [3.836, 4.998, 10.367], [2.802, 1.142, 5.908], [4.092, 8.561, 10.255], [0.903, 6.062, 6.614], [8.234, 10.331, 3.882], [0.148, 9.909, 7.846], [9.943, 8.038, 5.103], [1.379, 2.586, 9.227], [6.466, 5.93, 1.037], [1.762, 8.367, 3.465], [4.363, 9.101, 2.498], [8.693, 2.125, 5.542], [8.555, 1.113, 1.355], [5.047, 3.563, 1.989], [5.352, 0.446, 8.261], [2.031, 8.617, 5.984]], "Si": [[10.407, 3.334, 9.004], [7.755, 6.634, 1.792], [8.405, 2.436, 7.136], [3.858, 9.654, 1.072], [2.382, 5.802, 7.214], [1.254, 8.837, 1.979], [7.213, 5.147, 7.274], [3.714, 4.317, 1.423], [2.509, 1.926, 4.516], [5.134, 3.118, 3.594], [8.242, 1.174, 9.95]]}}, "run_times": ["a learned potential's quench at 7 K/ps in LAMMPS, 4 melts to a run, 4 runs (399 atoms): 3,609 to 4,575 s each on 4 vCPUs (AMD EPYC).", "a learned potential's quench of 6 small cells in LAMMPS (79 atoms): 279 s on 4 vCPUs (AMD EPYC).", "r²SCAN relaxation, 6 runs (79 to 81 atoms): 36 to 123 s each on 16 vCPUs (AMD EPYC, Intel Xeon).", "r²SCAN single point, 6 runs (79 to 81 atoms): 11 to 24 s each on 16 vCPUs (Intel Xeon).", "HSE06 single point, 6 runs (79 to 81 atoms): 19 to 34 s each on 16 vCPUs (Intel Xeon)."]}